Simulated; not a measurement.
{"material": "Ia-3 In₂O₃(110) on P2₁/c Ba₃As₁₄(010)", "family": "junctions of semiconductors and insulators", "design": {"substrate": "Ba3As14", "film": "In2O3", "fit": 1}, "method": "One abrupt interface between two stoichiometric slabs in vacuum, at 0 K, with the film strained to the substrate. Indices are on the axes of each space group's standard setting. Each crystal was relaxed beforehand in r²SCAN+rVV10 in VASP. The learned potential PET-MAD ranked its faces and endings, and with D3 chose the arrangement, and but for magnetic metals and some other magnets set the film's thinning and inner displacements and each slab's far face, which DFT holds as they are. r²SCAN+rVV10 in our DFT code (PAW, 480 eV, dipole correction) relaxed up to 6 Å on each side of the interface, and the same atoms of each slab alone, for up to three pairs of endings. The values are those of the pair with the highest work of separation less the cost of its two cuts, which is the potential's less what the bare slabs gain in DFT. Band edges are those of the unstrained bulk crystals in HSE06, plus any spin–orbit shift from r²SCAN in VASP, lined up by the atoms' potentials in each slab's middle, and followed to the interface along any field there.", "check_against_measurements": {"summary": "The valence offsets were compared with published measurements on 103 pairs, whatever face was measured, and the conduction offsets on 40, many of them derived from measured gaps. They were 0.91 and 0.93 eV off (root mean square). Half of the valence offsets were within 0.38 eV, but 19 missed by over 1 eV, and the worst by 3.9 eV. Sorted afterwards, those with a face that is said to be made neutral by a partly filled plane, or with a warning of a field, did no better than predicting no change, and those with a gap of over 6 eV were about 1.2 eV off. The work and the dipole are unchecked. About a fifth of the library was added after this comparison: most of its magnets, ordered alloys and semimetals, every crystal of over 24 atoms, and those with Pr, Nd or a noble gas.", "properties": {"valence offset": {"bar": "missed, with a mean error in a change of 0.92 eV, against a bar of 0.35 and 1.76 for predicting no change", "least_change_taken_as_resolved": "0.95 eV"}, "conduction offset": {"bar": "missed, with a mean error in a change of 0.70 eV, against a bar of 0.35 and 1.42 for predicting no change", "least_change_taken_as_resolved": "0.95 eV"}}}, "warnings": ["Only those faces of Ba₃As₁₄ that have small cells were tried, so it may have one of lower energy.", "Only those faces of In₂O₃ that have small cells were tried, so it may have one of lower energy.", "Nothing tests how far the two crystals would react in time, or whether this interface could be grown. Other faces, endings or oxygen contents can give very different values."], "caution": "Some of these results are doubtful; see the notes after them.", "substrate": {"formula": "Ba3As14", "space_group": "P2_1/c", "lattice_lengths_A": [6.878, 13.681, 12.175], "face": "(010)", "cells_in_the_ending": 1, "outer_planes_before_relaxing": "As, As at 0.8 Å, As at 1.3 Å, BaAs at 1.8 Å (the cut goes through a plane of As₂, and leaves it partly filled, with As)", "on_the_relaxed_bare_face": "each element's outermost atom lies at a depth of 0.0 Å for As and 2.1 Å for Ba", "hse06_gap_eV": 1.76, "r2scan_rvv10_gap_without_spin_orbit_coupling_eV": 1.4, "spin_orbit_coupling_included": true, "bare_ionisation_energy_eV": 5.53, "bare_electron_affinity_eV": 3.77}, "film": {"formula": "In2O3", "space_group": "Ia-3", "lattice_lengths_A": [10.15, 10.15, 10.15], "face": "(110)", "cells_in_the_ending": 1, "outer_planes_before_relaxing": "In₃O₃, InO₃ at 0.4 Å, InO₃ at 1.8 Å, In₃O₂ at 2.1 Å", "on_the_relaxed_bare_face": "each element's outermost atom lies at a depth of 0.0 Å for O and 0.3 Å for In", "note": "The lattice lengths are the unstrained crystal's, and the bare levels the strained film's.", "hse06_gap_eV": 2.6, "r2scan_rvv10_gap_without_spin_orbit_coupling_eV": 1.61, "spin_orbit_coupling_included": true, "bare_ionisation_energy_eV": 7.21, "bare_electron_affinity_eV": 4.6}, "fit": "2 cells of In₂O₃(110) on 2 of Ba₃As₁₄(010), with [001] along [101], in 138.5 Å² and 376 atoms; the film is strained by −0.8% and −4.2% in the plane and +2.7% along its normal", "values": {"valence_offset_eV": -2.66, "conduction_offset_eV": -1.81, "work_of_separation_J_per_m2": 0.8, "shortest_distance_across_A": 2.55, "interface_dipole_eV": -0.98, "alignment": "a broken gap (type III), with the lower conduction edge in In₂O₃ and the higher valence edge in Ba₃As₁₄"}, "standard_errors": {"work_of_separation_J_per_m2": 0.01, "valence_offset_eV": 0.48, "conduction_offset_eV": 0.48, "interface_dipole_eV": 0.49, "shortest_distance_across_A": 0.36}, "definitions": {"valence_offset_eV": "The film's valence edge less the substrate's.", "conduction_offset_eV": "The film's conduction edge less the substrate's.", "work_of_separation_J_per_m2": "The energy to part the interface into two relaxed slabs, with the film still strained.", "shortest_distance_across_A": "The shortest distance between an atom of the substrate and one of the film.", "interface_dipole_eV": "How far joining raises the film's levels against the substrate's, from where a common vacuum level puts them.", "standard_errors": "Rough allowances for tied endings, a field in a slab, charge in r²SCAN's bands or a semimetal's gap on the k-mesh. They aren't statistical, and leave out the method's own error."}, "search": ["the learned potential PET-MAD, with D3's dispersion, relaxed 32 placings of 2 pairs of endings, and has a work of separation of 0.83 J/m² for this one", "Ba₃As₁₄ ends, before relaxing and in one cell of its face, in As, As at 0.8 Å, As at 1.3 Å, BaAs at 1.8 Å (the cut goes through a plane of As₂, and leaves it partly filled, with As)", "In₂O₃ ends, before relaxing and in one cell of its face, in In₃O₃, InO₃ at 0.4 Å, InO₃ at 1.8 Å, In₃O₂ at 2.1 Å"], "other_endings": ["in the same DFT with In₂O₃ ending in InO₃, In₃O₂ at 0.4 Å, O at 0.6 Å, In₃O₃ at 2.0 Å, which ranks 0.02 J/m² behind: valence offset −1.78 eV, conduction offset −0.94 eV, dipole −0.08 eV and work of separation 0.77 J/m², with a bare ionisation energy of 7.24 eV for In₂O₃ and O–As nearest across (its joined cell's furthest atom, of As, moved 2.89 Å; less sure, for a field in a slab, a rearranged joined cell and the start of a reaction or of mixing)", "another pair of endings ties with the first, in this ranking or in the potential's alone, so its values could have come first"], "bonding": "shortest distance across 2.55 Å (O–Ba, the film's atom first); contacts within 1.17 times their covalent radii and 0.7 Å of both atoms' shortest: O–Ba 5.1 per nm² at 2.55–2.91 Å, In–As 2.9 per nm² at 2.62–3.03 Å, In–Ba 0.7 per nm² at 3.21 Å", "structure": {"cell_A": [[-0.032, 10.067, 0.0], [-13.756, 0.0, 0.0], [0.0, 0.0, 64.0]], "symbols": "As As As Ba As As As As Ba As As As As Ba As As As As As As Ba As As As As Ba As As As As Ba As As As As As As Ba As As As As Ba As As As As Ba As As As As As As Ba As As As As Ba As As As As Ba As As As As As As Ba As As As As Ba As As As As Ba As As As As As As Ba As As As As Ba As As As As Ba As As As As As As Ba As As As As Ba As As As As Ba As As As As As As Ba As As As As Ba As As As As Ba As As As O O In O In In O In O O In O O O In In O O O In O O In O In In O In O O In O O O In In O O O In O O In O In In O In O O In O O O In In O O O In O O In O In In O In O O In O O O In In O O O In O O In O In In O In O O In O O O In In O O O In O O In O In In O In O O In O O O In In O O O In O O In O In In O In O O In O O O In In O O O In O O In O In In O In O O In O O O In In O O O In O O In O In In O In O O In O O O In In O O O In O O In O In In O In O O In O O O In In O O O In O O In O In In O In O O In O O O In In O O O In O O In O In In O In O O In O O O In In O O O In", "substrate_atoms": 136, "positions_from_the_learned_potential_A": [[-5.8, 8.62, 6.74], [-4.13, 7.13, 7.69], [-5.42, 5.11, 8.12], [-5.09, 0.87, 8.89], [-0.61, 8.39, 8.36], [-0.36, 6.11, 9.28], [-3.97, 8.13, 9.93], [-0.8, 1.9, 10.63], [-3.41, 5.04, 10.76], [-6.28, 8.01, 10.59], [-3.02, 1.78, 11.48], [-6.48, 3.76, 11.76], [-6.21, 1.39, 12.61], [-2.14, 8.78, 12.79], [-1.2, 4.77, 13.21], [-2.6, 2.82, 13.65], [-4.33, 6.35, 13.69], [-0.87, 1.32, 14.46], [-6.05, 7.85, 14.51], [-4.66, 9.81, 14.94], [-5.56, 3.75, 15.36], [-2.79, 6.43, 15.54], [-3.08, 8.79, 16.42], [-6.45, 6.8, 16.68], [-2.7, 3.16, 17.45], [-6.88, 0.0, 17.5], [-4.21, 6.9, 17.55], [-0.46, 3.27, 18.32], [-3.83, 1.28, 18.58], [-4.12, 3.64, 19.45], [-1.35, 6.32, 19.63], [-2.25, 0.26, 20.05], [-0.86, 2.22, 20.49], [-6.04, 8.75, 20.53], [-2.58, 3.71, 21.3], [-4.31, 7.25, 21.35], [-5.71, 5.29, 21.79], [-4.77, 1.28, 22.2], [-0.7, 8.67, 22.39], [-0.41, 6.31, 23.26], [-3.91, 8.3, 23.52], [-0.76, 1.87, 24.29], [-3.46, 5.03, 24.34], [-6.15, 8.2, 24.39], [-3.0, 1.77, 25.16], [-6.5, 3.76, 25.42], [-6.21, 1.39, 26.29], [-2.14, 8.78, 26.48], [-1.2, 4.77, 26.89], [-2.6, 2.82, 27.33], [-4.33, 6.35, 27.37], [-0.87, 1.32, 28.14], [-6.05, 7.85, 28.19], [-4.66, 9.81, 28.63], [-5.59, 3.8, 29.01], [-2.8, 6.4, 29.23], [-3.07, 8.77, 30.08], [-6.48, 6.83, 30.36], [-2.86, 2.76, 30.93], [-6.96, 10.04, 31.12], [-4.25, 6.87, 31.19], [-0.62, 3.0, 31.66], [-3.87, 1.05, 32.39], [-4.26, 3.49, 32.83], [-3.36, 7.42, 34.66], [-2.09, 0.43, 33.86], [-0.84, 2.55, 34.02], [-2.61, 4.09, 34.41], [-12.68, 8.62, 6.74], [-11.01, 7.13, 7.69], [-12.3, 5.11, 8.12], [-11.96, 0.87, 8.89], [-7.49, 8.39, 8.36], [-7.24, 6.11, 9.28], [-10.85, 8.13, 9.93], [-7.68, 1.9, 10.63], [-10.29, 5.04, 10.76], [-13.16, 8.01, 10.59], [-9.89, 1.78, 11.48], [-13.36, 3.76, 11.76], [-13.09, 1.39, 12.61], [-9.01, 8.78, 12.79], [-8.08, 4.77, 13.21], [-9.48, 2.82, 13.65], [-11.21, 6.35, 13.69], [-7.75, 1.32, 14.46], [-12.93, 7.85, 14.51], [-11.54, 9.81, 14.94], [-12.44, 3.75, 15.36], [-9.66, 6.43, 15.54], [-9.96, 8.79, 16.42], [-13.33, 6.8, 16.68], [-9.58, 3.16, 17.45], [0.0, 0.0, 17.5], [-11.09, 6.9, 17.55], [-7.34, 3.27, 18.32], [-10.71, 1.28, 18.58], [-11.0, 3.64, 19.45], [-8.23, 6.32, 19.63], [-9.13, 0.26, 20.05], [-7.73, 2.22, 20.49], [-12.91, 8.75, 20.53], [-9.46, 3.71, 21.3], [-11.19, 7.25, 21.35], [-12.59, 5.29, 21.79], [-11.65, 1.28, 22.2], [-7.58, 8.67, 22.39], [-7.28, 6.31, 23.26], [-10.79, 8.3, 23.52], [-7.64, 1.87, 24.29], [-10.33, 5.03, 24.34], [-13.03, 8.2, 24.39], [-9.87, 1.77, 25.16], [-13.38, 3.76, 25.42], [-13.09, 1.39, 26.29], [-9.01, 8.78, 26.48], [-8.08, 4.77, 26.89], [-9.48, 2.82, 27.33], [-11.21, 6.35, 27.37], [-7.75, 1.32, 28.14], [-12.93, 7.85, 28.19], [-11.54, 9.81, 28.63], [-12.52, 3.79, 29.03], [-9.69, 6.41, 29.24], [-9.99, 8.76, 30.09], [-13.39, 6.78, 30.34], [-9.86, 2.82, 30.92], [-13.72, 9.92, 31.18], [-11.17, 6.86, 31.22], [-7.59, 3.21, 31.48], [-10.67, 1.25, 32.65], [-11.2, 3.66, 32.86], [-10.28, 7.96, 34.7], [-8.74, 0.83, 33.94], [-7.62, 2.97, 33.88], [-9.37, 4.65, 34.02], [-13.11, 3.95, 57.26], [-9.85, 4.05, 57.21], [-1.46, 7.7, 56.99], [-2.77, 3.37, 57.16], [-11.51, 7.72, 56.86], [-4.65, 7.68, 56.84], [-13.35, 6.88, 57.11], [-0.91, 2.64, 56.66], [-6.24, 6.25, 56.71], [-3.0, 6.34, 56.71], [-13.03, 5.2, 55.51], [-4.86, 4.09, 55.29], [-1.07, 8.65, 55.17], [-11.24, 6.36, 55.26], [-9.78, 4.82, 55.12], [-2.91, 4.9, 55.19], [-1.52, 1.36, 54.95], [-11.58, 3.64, 54.9], [-0.99, 4.09, 54.98], [-6.55, 5.25, 54.85], [-2.84, 6.38, 53.64], [-13.4, 6.24, 53.59], [-11.74, 7.66, 53.53], [-13.06, 1.72, 53.34], [-1.19, 7.72, 53.24], [-1.2, 2.69, 53.28], [-3.08, 3.67, 53.24], [-4.41, 7.76, 53.0], [-9.61, 4.14, 53.0], [-13.28, 9.05, 52.94], [-2.7, 5.18, 51.71], [-1.43, 1.3, 51.62], [-11.44, 6.79, 51.6], [-0.88, 4.0, 51.57], [-13.23, 5.56, 51.45], [-6.36, 5.5, 51.45], [-11.82, 3.99, 51.32], [-1.27, 6.78, 51.29], [-4.4, 6.33, 51.28], [-10.01, 5.19, 51.18], [-6.28, 4.01, 49.94], [-3.06, 4.14, 49.87], [-1.41, 2.73, 49.86], [-2.76, 8.7, 49.67], [-4.64, 7.71, 49.6], [-11.52, 7.71, 49.6], [-13.39, 1.69, 49.54], [-0.98, 7.67, 49.35], [-13.08, 6.25, 49.34], [-9.87, 6.39, 49.27], [-6.14, 5.2, 48.03], [-11.75, 4.06, 47.93], [-1.12, 3.61, 47.92], [-4.32, 6.4, 47.89], [-2.91, 4.83, 47.76], [-9.79, 4.89, 47.76], [-1.51, 6.4, 47.64], [-4.7, 3.61, 47.61], [-0.96, 9.09, 47.59], [-13.44, 5.21, 47.5], [-2.83, 1.35, 46.25], [-6.52, 6.25, 46.19], [-11.73, 2.64, 46.18], [-13.08, 6.73, 45.98], [-1.19, 2.68, 45.92], [-1.2, 7.71, 45.92], [-3.09, 8.7, 45.86], [-4.4, 2.72, 45.66], [-2.75, 4.14, 45.65], [-13.3, 4.01, 45.59], [-9.58, 5.18, 44.34], [-1.44, 6.33, 44.25], [-4.56, 6.79, 44.23], [-0.9, 9.03, 44.2], [-6.36, 5.56, 44.08], [-13.24, 5.5, 44.08], [-4.94, 3.99, 43.95], [-1.26, 1.75, 43.92], [-11.27, 6.33, 43.91], [-3.13, 5.19, 43.81], [-13.15, 4.01, 42.57], [-9.94, 4.14, 42.5], [-1.42, 7.76, 42.49], [-2.75, 3.67, 42.3], [-11.52, 7.71, 42.24], [-4.64, 7.71, 42.23], [-13.4, 6.72, 42.17], [-0.97, 2.63, 41.98], [-6.21, 6.25, 41.97], [-2.99, 6.39, 41.9], [-13.06, 5.24, 40.7], [-4.88, 4.07, 40.57], [-1.16, 8.59, 40.5], [-11.21, 6.42, 40.48], [-9.77, 4.89, 40.48], [-2.91, 4.88, 40.41], [-1.45, 1.35, 40.23], [-11.6, 3.68, 40.33], [-0.94, 4.05, 40.21], [-6.55, 5.23, 40.15], [-2.99, 6.37, 38.8], [-13.41, 6.28, 38.83], [-11.74, 7.64, 38.74], [-12.93, 1.58, 38.61], [-1.27, 7.68, 38.47], [-1.13, 2.64, 38.52], [-3.07, 3.57, 38.55], [-4.45, 7.86, 38.28], [-9.61, 4.18, 38.39], [-13.35, 8.94, 38.18], [-2.77, 5.04, 37.04], [-1.24, 1.21, 36.86], [-11.51, 6.67, 36.65], [-0.93, 4.04, 36.97], [-13.29, 5.5, 36.82], [-6.46, 5.53, 36.85], [-11.87, 3.86, 36.75], [-1.41, 6.75, 36.46], [-4.56, 5.95, 36.26], [-10.09, 5.0, 36.53], [-6.25, 8.99, 57.26], [-2.99, 9.08, 57.21], [-8.32, 2.67, 56.99], [-9.66, 8.41, 57.16], [-4.61, 2.69, 56.86], [-11.51, 2.65, 56.84], [-6.46, 1.85, 57.11], [-7.8, 7.68, 56.66], [-13.11, 1.22, 56.71], [-9.86, 1.3, 56.71], [-6.14, 0.17, 55.51], [-11.75, 9.12, 55.29], [-7.93, 3.62, 55.17], [-4.35, 1.33, 55.26], [-2.92, 9.85, 55.12], [-9.81, 9.94, 55.19], [-8.41, 6.39, 54.95], [-4.72, 8.67, 54.9], [-7.88, 9.13, 54.98], [-13.41, 0.22, 54.85], [-9.71, 1.35, 53.64], [-6.5, 1.21, 53.59], [-4.85, 2.62, 53.53], [-6.2, 6.75, 53.34], [-8.05, 2.68, 53.24], [-8.09, 7.73, 53.28], [-9.97, 8.71, 53.24], [-11.27, 2.72, 53.0], [-2.75, 9.17, 53.0], [-6.38, 4.02, 52.94], [-9.57, 0.15, 51.71], [-8.32, 6.33, 51.62], [-4.55, 1.75, 51.6], [-7.78, 9.03, 51.57], [-6.34, 0.53, 51.45], [-13.22, 0.47, 51.45], [-4.96, 9.03, 51.32], [-8.14, 1.75, 51.29], [-11.26, 1.3, 51.28], [-3.12, 0.16, 51.18], [-13.17, 9.04, 49.94], [-9.96, 9.18, 49.87], [-8.3, 7.76, 49.86], [-9.62, 3.67, 49.67], [-11.51, 2.68, 49.6], [-4.63, 2.68, 49.6], [-6.52, 6.72, 49.54], [-7.85, 2.63, 49.35], [-6.19, 1.22, 49.34], [-2.98, 1.35, 49.27], [-13.0, 0.17, 48.03], [-4.89, 9.1, 47.93], [-8.01, 8.64, 47.92], [-11.19, 1.37, 47.89], [-9.81, 9.86, 47.76], [-2.93, 9.93, 47.76], [-8.37, 1.36, 47.64], [-11.6, 8.64, 47.61], [-7.83, 4.06, 47.59], [-6.55, 0.17, 47.5], [-9.73, 6.38, 46.25], [-13.38, 1.22, 46.19], [-4.86, 7.67, 46.18], [-6.18, 1.69, 45.98], [-8.08, 7.71, 45.92], [-8.07, 2.68, 45.92], [-9.95, 3.66, 45.86], [-11.3, 7.76, 45.66], [-9.65, 9.18, 45.65], [-6.44, 9.04, 45.59], [-2.69, 0.15, 44.34], [-8.31, 1.3, 44.25], [-11.43, 1.75, 44.23], [-7.76, 4.0, 44.2], [-13.22, 0.53, 44.08], [-6.34, 0.47, 44.08], [-11.84, 9.03, 43.95], [-8.15, 6.78, 43.92], [-4.38, 1.3, 43.91], [-9.99, 0.16, 43.81], [-6.29, 9.04, 42.57], [-3.08, 9.18, 42.5], [-8.28, 2.73, 42.49], [-9.64, 8.7, 42.3], [-4.63, 2.68, 42.24], [-11.5, 2.68, 42.23], [-6.51, 1.69, 42.17], [-7.86, 7.67, 41.98], [-13.07, 1.22, 41.97], [-9.85, 1.35, 41.9], [-6.13, 0.15, 40.72], [-11.77, 9.07, 40.53], [-7.98, 3.63, 40.56], [-4.29, 1.35, 40.55], [-2.93, 9.86, 40.42], [-9.83, 9.91, 40.4], [-8.35, 6.42, 40.22], [-4.73, 8.64, 40.23], [-7.87, 9.1, 40.2], [-13.44, 0.11, 40.17], [-9.85, 1.37, 38.84], [-6.53, 1.23, 38.96], [-4.86, 2.6, 38.87], [-6.2, 6.79, 38.58], [-8.08, 2.69, 38.62], [-8.13, 7.74, 38.48], [-10.0, 8.7, 38.42], [-11.33, 2.86, 38.48], [-2.78, 9.23, 38.29], [-6.41, 4.0, 38.23], [-9.52, 0.32, 36.98], [-8.37, 6.26, 36.79], [-4.66, 1.7, 36.93], [-7.85, 9.08, 36.83], [-6.34, 0.46, 36.93], [-13.12, 0.42, 36.82], [-4.77, 8.97, 36.44], [-8.04, 1.81, 36.69], [-11.37, 10.05, 35.95], [-3.12, 0.4, 36.52]], "relaxed_positions_A": [[-5.8, 8.62, 6.74], [-4.13, 7.13, 7.69], [-5.42, 5.11, 8.12], [-5.09, 0.87, 8.89], [-0.61, 8.39, 8.36], [-0.36, 6.11, 9.28], [-3.97, 8.13, 9.93], [-0.8, 1.9, 10.63], [-3.41, 5.04, 10.76], [-6.28, 8.01, 10.59], [-3.02, 1.78, 11.48], [-6.48, 3.76, 11.76], [-6.21, 1.39, 12.61], [-2.14, 8.78, 12.79], [-1.2, 4.77, 13.21], [-2.6, 2.82, 13.65], [-4.33, 6.35, 13.69], [-0.87, 1.32, 14.46], [-6.05, 7.85, 14.51], [-4.66, 9.81, 14.94], [-5.56, 3.75, 15.36], [-2.79, 6.43, 15.54], [-3.08, 8.79, 16.42], [-6.45, 6.8, 16.68], [-2.7, 3.16, 17.45], [-6.88, 0.0, 17.5], [-4.21, 6.9, 17.55], [-0.46, 3.27, 18.32], [-3.83, 1.28, 18.58], [-4.12, 3.64, 19.45], [-1.35, 6.32, 19.63], [-2.25, 0.26, 20.05], [-0.86, 2.22, 20.49], [-6.04, 8.75, 20.53], [-2.58, 3.71, 21.3], [-4.31, 7.25, 21.35], [-5.71, 5.29, 21.79], [-4.77, 1.28, 22.2], [-0.7, 8.67, 22.39], [-0.41, 6.31, 23.26], [-3.91, 8.3, 23.52], [-0.76, 1.87, 24.29], [-3.46, 5.03, 24.34], [-6.15, 8.2, 24.39], [-3.0, 1.77, 25.16], [-6.5, 3.76, 25.42], [-6.21, 1.39, 26.29], [-2.14, 8.78, 26.48], [-1.2, 4.77, 26.89], [-2.6, 2.82, 27.33], [-4.33, 6.35, 27.37], [-0.87, 1.32, 28.14], [-6.05, 7.85, 28.19], [-4.66, 9.81, 28.63], [-5.56, 3.77, 28.99], [-2.81, 6.4, 29.24], [-3.12, 8.76, 30.13], [-6.51, 6.8, 30.35], [-2.99, 2.64, 31.05], [-6.97, 9.99, 31.09], [-4.29, 6.86, 31.21], [-0.73, 3.01, 31.69], [-4.01, 1.06, 32.66], [-4.33, 3.49, 32.99], [-3.24, 7.41, 34.6], [-2.08, 0.46, 33.95], [-0.81, 2.59, 34.05], [-2.57, 4.16, 34.42], [-12.68, 8.62, 6.74], [-11.01, 7.13, 7.69], [-12.3, 5.11, 8.12], [-11.96, 0.87, 8.89], [-7.49, 8.39, 8.36], [-7.24, 6.11, 9.28], [-10.85, 8.13, 9.93], [-7.68, 1.9, 10.63], [-10.29, 5.04, 10.76], [-13.16, 8.01, 10.59], [-9.89, 1.78, 11.48], [-13.36, 3.76, 11.76], [-13.09, 1.39, 12.61], [-9.01, 8.78, 12.79], [-8.08, 4.77, 13.21], [-9.48, 2.82, 13.65], [-11.21, 6.35, 13.69], [-7.75, 1.32, 14.46], [-12.93, 7.85, 14.51], [-11.54, 9.81, 14.94], [-12.44, 3.75, 15.36], [-9.66, 6.43, 15.54], [-9.96, 8.79, 16.42], [-13.33, 6.8, 16.68], [-9.58, 3.16, 17.45], [0.0, 0.0, 17.5], [-11.09, 6.9, 17.55], [-7.34, 3.27, 18.32], [-10.71, 1.28, 18.58], [-11.0, 3.64, 19.45], [-8.23, 6.32, 19.63], [-9.13, 0.26, 20.05], [-7.73, 2.22, 20.49], [-12.91, 8.75, 20.53], [-9.46, 3.71, 21.3], [-11.19, 7.25, 21.35], [-12.59, 5.29, 21.79], [-11.65, 1.28, 22.2], [-7.58, 8.67, 22.39], [-7.28, 6.31, 23.26], [-10.79, 8.3, 23.52], [-7.64, 1.87, 24.29], [-10.33, 5.03, 24.34], [-13.03, 8.2, 24.39], [-9.87, 1.77, 25.16], [-13.38, 3.76, 25.42], [-13.09, 1.39, 26.29], [-9.01, 8.78, 26.48], [-8.08, 4.77, 26.89], [-9.48, 2.82, 27.33], [-11.21, 6.35, 27.37], [-7.75, 1.32, 28.14], [-12.93, 7.85, 28.19], [-11.54, 9.81, 28.63], [-12.49, 3.79, 29.04], [-9.7, 6.41, 29.27], [-10.02, 8.76, 30.15], [-13.4, 6.78, 30.35], [-9.86, 2.72, 30.93], [-13.72, 9.92, 31.1], [-11.18, 6.88, 31.26], [-7.59, 3.19, 31.49], [-10.74, 1.25, 32.71], [-11.2, 3.67, 32.85], [-9.93, 7.9, 35.05], [-8.8, 0.81, 33.99], [-7.62, 2.92, 33.87], [-9.32, 4.66, 33.95], [-13.12, 3.94, 57.24], [-9.86, 4.04, 57.18], [-1.47, 7.69, 56.96], [-2.78, 3.36, 57.13], [-11.52, 7.71, 56.84], [-4.66, 7.67, 56.81], [-13.36, 6.87, 57.09], [-0.92, 2.64, 56.63], [-6.25, 6.24, 56.69], [-3.01, 6.33, 56.69], [-13.04, 5.19, 55.48], [-4.87, 4.08, 55.27], [-1.08, 8.64, 55.15], [-11.25, 6.36, 55.23], [-9.8, 4.81, 55.1], [-2.93, 4.89, 55.16], [-1.53, 1.35, 54.93], [-11.59, 3.63, 54.88], [-1.0, 4.09, 54.96], [-6.56, 5.24, 54.83], [-2.86, 6.38, 53.62], [-13.41, 6.23, 53.57], [-11.76, 7.65, 53.51], [-13.08, 1.71, 53.31], [-1.2, 7.71, 53.21], [-1.21, 2.68, 53.25], [-3.09, 3.66, 53.21], [-4.42, 7.75, 52.98], [-9.63, 4.13, 52.98], [-13.29, 9.04, 52.92], [-2.72, 5.18, 51.69], [-1.44, 1.29, 51.59], [-11.45, 6.78, 51.58], [-0.89, 3.99, 51.55], [-13.25, 5.55, 51.42], [-6.37, 5.49, 51.42], [-11.83, 3.99, 51.3], [-1.28, 6.77, 51.27], [-4.41, 6.32, 51.25], [-10.02, 5.18, 51.16], [-6.29, 4.0, 49.91], [-3.08, 4.13, 49.84], [-1.42, 2.72, 49.84], [-2.77, 8.69, 49.65], [-4.65, 7.7, 49.58], [-11.53, 7.7, 49.58], [-13.4, 1.68, 49.51], [-1.0, 7.66, 49.32], [-13.09, 6.24, 49.32], [-9.88, 6.38, 49.25], [-6.15, 5.19, 48.0], [-11.76, 4.05, 47.91], [-1.13, 3.6, 47.89], [-4.34, 6.39, 47.86], [-2.92, 4.82, 47.74], [-9.8, 4.88, 47.74], [-1.52, 6.39, 47.61], [-4.72, 3.6, 47.58], [-0.98, 9.08, 47.57], [-13.46, 5.2, 47.47], [-2.84, 1.34, 46.23], [-6.53, 6.24, 46.16], [-11.74, 2.63, 46.16], [-13.09, 6.72, 45.96], [-1.2, 2.67, 45.89], [-1.22, 7.7, 45.89], [-3.1, 8.69, 45.83], [-4.42, 2.71, 45.63], [-2.76, 4.13, 45.63], [-13.31, 4.0, 45.56], [-9.59, 5.18, 44.32], [-1.45, 6.32, 44.22], [-4.57, 6.78, 44.21], [-0.91, 9.02, 44.18], [-6.37, 5.55, 44.05], [-13.25, 5.49, 44.05], [-4.96, 3.99, 43.93], [-1.27, 1.74, 43.9], [-11.29, 6.32, 43.88], [-3.14, 5.18, 43.79], [-13.16, 4.0, 42.55], [-9.95, 4.13, 42.47], [-1.43, 7.75, 42.47], [-2.76, 3.66, 42.28], [-11.53, 7.7, 42.21], [-4.65, 7.7, 42.21], [-13.41, 6.72, 42.14], [-0.98, 2.62, 41.95], [-6.22, 6.24, 41.95], [-3.0, 6.38, 41.88], [-13.05, 5.23, 40.66], [-4.9, 4.06, 40.55], [-1.18, 8.57, 40.49], [-11.21, 6.41, 40.48], [-9.77, 4.89, 40.44], [-2.92, 4.88, 40.36], [-1.47, 1.32, 40.24], [-11.6, 3.67, 40.31], [-0.94, 4.04, 40.22], [-6.55, 5.24, 40.1], [-2.96, 6.35, 38.78], [-13.41, 6.26, 38.82], [-11.73, 7.63, 38.72], [-12.93, 1.58, 38.64], [-1.27, 7.66, 38.43], [-1.13, 2.62, 38.53], [-3.07, 3.57, 38.55], [-4.45, 7.81, 38.17], [-9.6, 4.18, 38.37], [-13.35, 8.94, 38.18], [-2.76, 5.0, 36.99], [-1.24, 1.19, 36.92], [-11.45, 6.6, 36.71], [-0.9, 4.04, 37.04], [-13.26, 5.48, 36.81], [-6.45, 5.55, 36.81], [-11.86, 3.81, 36.72], [-1.34, 6.75, 36.43], [-4.53, 6.09, 36.35], [-10.06, 4.89, 36.45], [-6.26, 8.98, 57.24], [-3.0, 9.07, 57.18], [-8.33, 2.66, 56.96], [-9.67, 8.4, 57.13], [-4.63, 2.68, 56.84], [-11.52, 2.64, 56.81], [-6.47, 1.84, 57.09], [-7.82, 7.67, 56.63], [-13.12, 1.21, 56.69], [-9.87, 1.29, 56.69], [-6.15, 0.16, 55.48], [-11.76, 9.11, 55.27], [-7.95, 3.61, 55.15], [-4.36, 1.32, 55.23], [-2.93, 9.84, 55.1], [-9.82, 9.93, 55.16], [-8.42, 6.38, 54.93], [-4.73, 8.66, 54.88], [-7.89, 9.12, 54.96], [-13.42, 0.21, 54.83], [-9.72, 1.34, 53.62], [-6.51, 1.2, 53.57], [-4.86, 2.61, 53.51], [-6.21, 6.74, 53.31], [-8.06, 2.67, 53.21], [-8.1, 7.72, 53.25], [-9.99, 8.7, 53.21], [-11.28, 2.72, 52.98], [-2.76, 9.17, 52.98], [-6.4, 4.01, 52.92], [-9.58, 0.14, 51.69], [-8.33, 6.32, 51.59], [-4.56, 1.74, 51.58], [-7.79, 9.02, 51.55], [-6.35, 0.52, 51.42], [-13.23, 0.46, 51.42], [-4.97, 9.02, 51.3], [-8.15, 1.74, 51.27], [-11.27, 1.29, 51.25], [-3.13, 0.15, 51.16], [-13.18, 9.03, 49.91], [-9.97, 9.17, 49.84], [-8.31, 7.75, 49.84], [-9.64, 3.66, 49.65], [-11.52, 2.67, 49.58], [-4.64, 2.67, 49.58], [-6.53, 6.72, 49.51], [-7.86, 2.62, 49.32], [-6.2, 1.21, 49.32], [-2.99, 1.34, 49.25], [-13.01, 0.16, 48.0], [-4.9, 9.09, 47.91], [-8.02, 8.63, 47.89], [-11.2, 1.36, 47.86], [-9.82, 9.85, 47.74], [-2.94, 9.92, 47.74], [-8.38, 1.35, 47.61], [-11.61, 8.63, 47.58], [-7.84, 4.05, 47.57], [-6.56, 0.17, 47.47], [-9.74, 6.37, 46.23], [-13.39, 1.21, 46.16], [-4.88, 7.66, 46.16], [-6.19, 1.68, 45.96], [-8.09, 7.7, 45.89], [-8.08, 2.67, 45.89], [-9.96, 3.66, 45.83], [-11.31, 7.75, 45.63], [-9.66, 9.17, 45.63], [-6.45, 9.03, 45.56], [-2.7, 0.14, 44.32], [-8.32, 1.29, 44.22], [-11.44, 1.74, 44.21], [-7.77, 3.99, 44.18], [-13.23, 0.52, 44.05], [-6.36, 0.46, 44.05], [-11.85, 9.02, 43.93], [-8.16, 6.77, 43.9], [-4.39, 1.29, 43.88], [-10.0, 0.15, 43.79], [-6.3, 9.03, 42.55], [-3.09, 9.17, 42.47], [-8.3, 2.72, 42.47], [-9.65, 8.69, 42.28], [-4.64, 2.67, 42.21], [-11.52, 2.67, 42.21], [-6.52, 1.68, 42.14], [-7.87, 7.66, 41.95], [-13.08, 1.21, 41.95], [-9.87, 1.34, 41.88], [-6.13, 0.13, 40.68], [-11.78, 9.06, 40.53], [-7.98, 3.64, 40.56], [-4.3, 1.33, 40.54], [-2.94, 9.83, 40.35], [-9.84, 9.91, 40.35], [-8.37, 6.43, 40.2], [-4.73, 8.61, 40.19], [-7.88, 9.09, 40.18], [-13.46, 0.08, 40.14], [-9.83, 1.39, 38.82], [-6.52, 1.21, 38.91], [-4.86, 2.6, 38.83], [-6.23, 6.8, 38.55], [-8.05, 2.7, 38.61], [-8.14, 7.76, 38.43], [-10.01, 8.71, 38.38], [-11.33, 2.85, 38.46], [-2.79, 9.19, 38.22], [-6.41, 4.04, 38.21], [-9.52, 0.43, 36.91], [-8.36, 6.31, 36.69], [-4.64, 1.72, 36.9], [-7.91, 9.12, 36.76], [-6.34, 0.48, 36.83], [-13.12, 0.44, 36.82], [-4.83, 9.03, 36.4], [-8.0, 1.88, 36.67], [-11.37, 10.05, 35.98], [-3.12, 0.4, 36.48]], "largest_force_eV_per_A": 0.032}, "notes_on_the_results": {"warnings": ["Ba₃As₁₄'s bare levels, and so the dipole, are those of its partly filled plane, and may be far from a real surface's. So may the line-up, where the crystals hardly bond.", "In r²SCAN's narrower gaps the two crystals' bands overlap, so charge that passes between them may make the offsets too small.", "The joined cell has rearranged, moving an atom of Ba in Ba₃As₁₄ by 2.9 Å and an atom of O in In₂O₃ by 1.4 Å, and another search could end elsewhere."]}, "run_times": ["structure search with the learned potential PET-MAD and D3 (376 atoms): 1,836 s on 16 vCPUs (AMD EPYC).", "r²SCAN+rVV10 potentials and edges of a bulk crystal in our DFT code, 2 runs (34 to 40 atoms): 16 to 42 s each on 16 vCPUs (AMD EPYC, Intel Xeon).", "HSE06 band edges of a bulk crystal in our DFT code, 2 runs (34 to 40 atoms): 15 to 66 s each on 60 vCPUs (AMD EPYC, Intel Xeon).", "r²SCAN+rVV10 relaxation of a slab in our DFT code, 2 runs (376 atoms): 2,188 to 2,366 s each on 60 vCPUs (Intel Xeon).", "r²SCAN+rVV10 single point of a slab in our DFT code, 2 runs (376 atoms): 538 to 676 s each on 60 vCPUs (Intel Xeon).", "r²SCAN+rVV10 relaxation of a slab in our DFT code, 3 runs (136 to 240 atoms): 260 to 366 s each on 16 vCPUs (AMD EPYC, Intel Xeon).", "r²SCAN+rVV10 single point of a slab in our DFT code, 3 runs (136 to 240 atoms): 126 to 282 s each on 16 vCPUs (AMD EPYC, Intel Xeon)."]}